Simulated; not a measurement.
{"series": "Adsorption of the compounds MCl4 on bare monoclinic HfO₂(-111), beyond DFT", "what_changes": "the central atom M", "about": "These values are gathered from the members' own records, and the series may have further members that aren't given here. A pair of members is compared in the methods that have both. The methods disagree on it if two put it in opposite orders, each by more than any stated margin, and it's otherwise too close to tell if one is within that margin. Signs are counted likewise. A percentage is null where the mean size is within the margin. Agreement between methods doesn't show that they're right.", "quantities": [{"quantity": "adsorption energy, in eV", "methods_and_checks": ["Plane-wave PAW DFT, with one adsorbate in a periodic slab's cell. A learned potential proposed the poses, r²SCAN+rVV10 relaxed the best, and the other functionals took its lowest structure, which they relaxed again on metals and left as it was elsewhere, so another form may be lower in them. Each value is for the lowest structure found in which the adsorbate stays whole, counted from the clean slab and the free adsorbate, and is negative for binding. A member that reacted in every start, or in effect in its lowest structure, is missing. Reactions weren't searched for and no barrier was calculated, so a member with no remark on a lower product may be only metastable too. Members can also differ in their cell, as each one's coverage shows, and unlike surfaces in their slab's thickness and in how fully they're ended. The methods beyond DFT are single points on r²SCAN+rVV10's structures. The RPA takes the whole slab and PBEsol's orbitals, and rSE adds renormalised single excitations. A CCSD(T)-corrected value is RPA+rSE's on the slab, or failing that r²SCAN+rVV10's, plus CCSD(T)'s difference from it on a capped cluster."], "members": [{"member": "SiCl4", "note": "0.8 per nm²; Cl bonded to the surface's Hf at 2.66 Å; the search also met a lower product of a reaction, at -2.96 eV in r²SCAN+rVV10; in r²SCAN+rVV10 its class is unchecked against measurements; in RPA+rSE its class is unchecked against measurements", "RPA+rSE": -1.74, "RPA": -1.52, "r²SCAN+rVV10": -1.8, "rev-vdW-DF2": -1.46, "RPBE-D3": -1.17, "HSE06-D3": -2.06, "ωB97M-V": -1.92}, {"member": "TiCl4", "note": "0.8 per nm²; Ti bonded to the surface's O at 1.75 Å; in r²SCAN+rVV10 its class is unchecked against measurements; in RPA+rSE its class is unchecked against measurements", "RPA+rSE": -3.11, "RPA": -2.87, "r²SCAN+rVV10": -3.1, "rev-vdW-DF2": -2.56, "RPBE-D3": -2.26, "HSE06-D3": -3.38, "ωB97M-V": -3.31}, {"member": "ZrCl4", "note": "0.8 per nm²; Zr bonded to the surface's O at 1.99 Å, with 1 Zr–Cl bond much stretched; in r²SCAN+rVV10 its class is unchecked against measurements; its own record has a doubt; in RPA+rSE its class is unchecked against measurements", "RPA+rSE": -3.6, "RPA": -3.28, "r²SCAN+rVV10": -3.5, "rev-vdW-DF2": -2.93, "RPBE-D3": -2.52, "HSE06-D3": -3.76, "ωB97M-V": -3.78}, {"member": "HfCl4", "note": "0.8 per nm²; Hf bonded to the surface's O at 1.99 Å, with 1 Hf–Cl bond much stretched; in r²SCAN+rVV10 its class is unchecked against measurements; its own record has a doubt; in RPA+rSE its class is unchecked against measurements", "RPA+rSE": -3.59, "RPA": -3.26, "r²SCAN+rVV10": -3.48, "rev-vdW-DF2": -2.89, "RPBE-D3": -2.49, "HSE06-D3": -3.72, "ωB97M-V": -3.75}], "agreement": {"margin": 0.05, "all methods": {"on_each_member's_sign": {"agree": 4, "disagree": 0}, "on_each_pair's_order": {"agree": 5, "disagree": 0, "too_close_to_tell": 1}}, "RPA against RPA+rSE": {"on_each_member's_sign": {"agree": 4, "disagree": 0}, "on_each_pair's_order": {"agree": 5, "disagree": 0, "too_close_to_tell": 1}, "mean_difference": 0.278, "mean_absolute_difference_as_percent_of_the_mean_size": 9.2, "mean_absolute_difference_in_changes_between_members_as_percent_of_their_mean_size": 6.8}, "r²SCAN+rVV10 against RPA+rSE": {"on_each_member's_sign": {"agree": 4, "disagree": 0}, "on_each_pair's_order": {"agree": 5, "disagree": 0, "too_close_to_tell": 1}, "mean_difference": 0.04, "mean_absolute_difference_as_percent_of_the_mean_size": 2.3, "mean_absolute_difference_in_changes_between_members_as_percent_of_their_mean_size": 9.9}, "rev-vdW-DF2 against RPA+rSE": {"on_each_member's_sign": {"agree": 4, "disagree": 0}, "on_each_pair's_order": {"agree": 5, "disagree": 0, "too_close_to_tell": 1}, "mean_difference": 0.55, "mean_absolute_difference_as_percent_of_the_mean_size": 18.3, "mean_absolute_difference_in_changes_between_members_as_percent_of_their_mean_size": 22.8}, "RPBE-D3 against RPA+rSE": {"on_each_member's_sign": {"agree": 4, "disagree": 0}, "on_each_pair's_order": {"agree": 5, "disagree": 0, "too_close_to_tell": 1}, "mean_difference": 0.9, "mean_absolute_difference_as_percent_of_the_mean_size": 29.9, "mean_absolute_difference_in_changes_between_members_as_percent_of_their_mean_size": 30.0}, "HSE06-D3 against RPA+rSE": {"on_each_member's_sign": {"agree": 4, "disagree": 0}, "on_each_pair's_order": {"agree": 5, "disagree": 0, "too_close_to_tell": 1}, "mean_difference": -0.22, "mean_absolute_difference_as_percent_of_the_mean_size": 7.3, "mean_absolute_difference_in_changes_between_members_as_percent_of_their_mean_size": 11.2}, "ωB97M-V against RPA+rSE": {"on_each_member's_sign": {"agree": 4, "disagree": 0}, "on_each_pair's_order": {"agree": 5, "disagree": 0, "too_close_to_tell": 1}, "mean_difference": -0.18, "mean_absolute_difference_as_percent_of_the_mean_size": 6.0, "mean_absolute_difference_in_changes_between_members_as_percent_of_their_mean_size": 2.0}}}]}